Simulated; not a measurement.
{"film": "amorphous InGaZnO₄ (cooled at 3 K/ps)", "defect": "an oxygen vacancy", "series": "Oxygen vacancies in amorphous InGaZnO₄ (cooled at 3 K/ps), from site to site", "method": "Plane-wave PAW DFT in our DFT code, at the one k-point (¼, ¼, ¼) and at the film's own fixed lattice. r²SCAN found the structures, with the middle of a smooth cutoff at 330 eV in the searches and then at 540 eV. HSE06, DD-PBE0 and HISS are single points at those structures, at 510 eV. DD-PBE0 has 1/ε∞ = 0.275 of exact exchange, by the film's calculated ε∞, and HISS is a double range-separated hybrid. An even number of electrons was relaxed without spin, and then tested for a lower magnetic state in r²SCAN, but in the hybrids only at saddles with a narrow gap. \"HSE06, relaxed\" is no single point, but has each structure converged again in HSE06. At each charge DFT relaxed starting structures about the site, and for a full shell that stayed there a learned potential proposed more. The lowest form at the site was taken, which needn't be the lowest in the cell. Where hops were searched, it then settled, step by step, into any lower minimum that it reaches with its electrons kept, either over less than 0.2 eV or, if that minimum is no hop away, by a way no higher than its lowest hop. Values are for the settled form unless they say otherwise. A vacancy lies at that O site of the perfect film which is left over when all O are matched to those by the least movement, so it can move while trapped electrons stay on some of the same metals. An ionised one often settles at another site, and its main level then includes that move. Annealing, which wasn't done, would let an ionised one find lower sites and the glass close up further about it, and so raise its levels. A hop moves an O or H by over 1.5 Å to another site, or changes what an H is bonded to. It keeps any trapped electrons at every minimum and saddle on its way, and in r²SCAN has a barrier back of at least 0.15 eV. Its barrier is r²SCAN's highest saddle over the start, with no zero-point energy or correction for images. Where it has several, those within 0.1 eV of that one were tested too, and some lower ones, as where its prefactor is large. Its rate adds the waiting time over any of them that lengthens the wait by a quarter or more in some method. An untested one may still be the slowest. A rate is along that one way, and counts no time in any minimum but the start. A hop's end may fall further. A single hop may be undone, so these aren't the activation energies of diffusion. Climbing-image nudged elastic bands (NEBs) ran towards the likeliest neighbouring minima. A saddle was sought at each hump, and any that converged was relaxed down both sides, until saddles, or NEBs with no hump, joined the two ends, or a few rounds had run. The lowest hops found are given, with each sort of end in turn. Rates are from harmonic transition-state theory with quantum modes and no thermal expansion, times Skodje and Truhlar's tunnelling factor for a parabolic barrier. A prefactor is one saddle's rate divided by exp(−barrier/kT), so it includes the zero-point energy, which the barrier leaves out. Every method's rate has r²SCAN's prefactor, in which any other mode within 15 cm⁻¹ of zero counts as 15. The modes are the whole cell's, at the lower cutoff. Structures and charges are r²SCAN's. In, Ga and Zn count as bonded to O within 2.65, 2.35 and 2.5 Å, and to H within 2.45, 2.2 and 2.25. A bond to O is broken or made if it passes that by 0.15 Å on both sides. Coordinates are in Å from the O, the vacant site, the H or the middle of two H.", "film's_making": "The film is modelled by 8 cubic, periodic and stoichiometric cells of 168 atoms, with no surface and no hydrogen of their own. A learned potential cooled each from a melt, at 3 K/ps from 1,900 to 700 K, at no pressure. r²SCAN relaxed the cells to zero pressure, though a cube keeps a shear stress of about 1 GPa, and aged them: it put a vacancy (neutral, and +2) or a proton at each O, or a hydride beside each metal atom, relaxed, undid that and relaxed again, and kept any form that was over 0.04 eV lower with no O–O or metal–metal bond. A wider search can still find lower ones. A sputtered or ALD film isn't made so, and its structure may differ.", "known_errors": "At 34 sites r²SCAN's search was repeated with twice the effort and another seed. Of their 50 lowest barriers, 37 stayed within 0.05 eV. The rest moved by a median of 24%, and three several-fold, mostly as the defect began in another form. At the full cutoff and with opposite finite differences, 12 hops' r²SCAN prefactors moved by 0.08 of a decade (root mean square; 20%), but the harmonic approximation itself wasn't tested. Converged again in cells eight times as large, in r²SCAN at the lower cutoff, 61 barriers moved by 0.10 eV (root mean square; 12% of their mean), and most where the defect rearranges the film widely. Nine more had saddles whose filled level lay over r²SCAN's conduction edge or within 0.3 eV of it, and at least four of those ionised. Even with their electrons kept at the defect, the nine fell by 25% on average (17% in HSE06 at those structures), and two by over 75%. At the same structures, 31 r²SCAN barriers differed in VASP by 0.05 eV (root mean square; 6%). Against the RPA at the same structures, 36 barriers of defects with H were on average 12% lower in r²SCAN, and 7 to 8% in HSE06 and DD-PBE0, while HISS's scattered by 12%. For 24 of bare vacancies, the root mean square difference was 5% in HSE06 and DD-PBE0, 10% in r²SCAN and 14% in HISS. ", "lab_check": "We found no measured barrier or rate that is known to be this defect's, so these values are unchecked. Models of films' anneals and transistors' drift that were built on like calculations have missed their tests against measurements.", "cell": {"atoms": "In24 Ga24 Zn24 O96", "side_Å": 12.85, "film's_density_g/cm³": 5.88}, "site": "cell 3, site 111 (InGaZn2), an O that was chosen at random, apart from its cell's others", "charges": [{"charge": "+2", "start": {"vacant_O_site_in_the_perfect_film": {"its_metals_(and_how_many_O_each_has)": "Ga at 1.90 Å (5 O), Zn at 1.92 Å (4 O), Zn at 2.01 Å (4 O), In at 2.30 Å (6 O)", "Bader_charge_e": -1.31, "electron's_potential_energy_over_the_mean_at_O_eV": -0.24}}, "search": "14 relaxations at neighbouring places, 35 NEBs and 28 saddles", "hops": [{"hop": "the vacancy moves", "saddles_on_the_way": 3, "at_the_highest": "a rearrangement on the way", "film's_change": {"furthest_move": "O by 1.57 Å", "move_over_0.5_Å": "8 O, 1 Zn and 1 In", "bonds_broken": "3 In–O and 2 Zn–O", "bonds_made": "4 In–O, 1 Ga–O and 2 Zn–O"}, "saddle": {"its_unstable_mode_moves_most": "O", "moving_O's_metals": "Ga at 1.87 Å (4 O), Zn at 1.95 Å (4 O), Ga at 2.17 Å (5 O), In at 2.53 Å (5 O)", "atoms_within_3.5_Å_of_the_moving_O_xyz": "O 0.00 0.00 0.00; Ga 0.62 1.47 0.98; Zn -0.57 -1.16 1.46; Ga -1.46 1.25 -0.99; In 1.63 -1.89 -0.43; O -0.39 2.60 -0.03; O -0.35 -2.63 0.06; O -0.34 -0.02 -2.91; Zn -1.97 -1.96 -0.94; O 0.10 1.16 2.71; O -2.79 -0.23 -1.39; O 2.32 2.00 0.78; O 0.56 -1.97 2.80", "imaginary_wavenumber_cm⁻¹": 105}, "end": {"metals_about_the_emptied_site": "In2GaZn"}, "end_over_the_start_eV": {"r²SCAN": 0.02, "HSE06": 0.19, "DD-PBE0": 0.22, "HISS": 0.36, "HSE06, relaxed": 0.2}, "barrier_eV": {"r²SCAN": 0.46, "HSE06": 0.63, "DD-PBE0": 0.67, "HISS": 0.88, "HSE06, relaxed": 0.63}, "barrier's_range_across_methods": {"eV": 0.42, "percent_of_their_mean": 64}, "repeats": [{"method": "Exact exchange with RPA correlation in our DFT code, on r²SCAN's orbitals, with a screening cutoff of 200 eV and at the same k-point and structures. The program warns of so coarse a mesh, but in one InGaZnO₄ cell a 2×2×2 one moved a level and two barriers by under 0.01 eV (about 1% of a barrier).", "barrier_eV": 0.6}], "zero-point_change_eV": -0.08, "rates": {"100 °C": {"prefactor_THz": 110.0, "log10_of_the_rate_per_second": {"r²SCAN": 7.8, "HSE06": 5.6, "DD-PBE0": 5.0, "HISS": 2.2, "HSE06, relaxed": 5.6}, "range_in_decades": 5.6}, "250 °C": {"prefactor_THz": 78.0, "log10_of_the_rate_per_second": {"r²SCAN": 9.4, "HSE06": 7.8, "DD-PBE0": 7.4, "HISS": 5.4, "HSE06, relaxed": 7.8}, "range_in_decades": 4.0}, "400 °C": {"prefactor_THz": 67.0, "log10_of_the_rate_per_second": {"r²SCAN": 10.4, "HSE06": 9.1, "DD-PBE0": 8.8, "HISS": 7.3, "HSE06, relaxed": 9.1}, "range_in_decades": 3.1}}}, {"hop": "the vacancy moves", "saddles_on_the_way": 2, "film's_change": {"furthest_move": "O by 3.33 Å", "move_over_0.5_Å": "24 O, 5 In, 5 Zn and 3 Ga", "bonds_broken": "7 In–O, 3 Ga–O and 10 Zn–O", "bonds_made": "6 In–O, 4 Ga–O and 9 Zn–O"}, "saddle": {"its_unstable_mode_moves_most": "O", "moving_O's_metals": "Ga at 1.80 Å (5 O), Zn at 1.91 Å (4 O)", "atoms_within_3.5_Å_of_the_moving_O_xyz": "O 0.00 0.00 0.00; Ga -0.74 1.64 -0.05; Zn -1.51 -1.15 -0.15; Zn 0.60 -0.80 2.31; Zn 0.49 -1.12 -2.21; O 0.69 -2.36 1.10; O -2.59 0.44 -0.87; O 2.25 0.23 1.65; O 0.27 2.72 1.12; O -0.22 2.46 -1.72; O -1.00 -2.37 -1.63; In 2.62 -1.53 0.47; Ga 1.60 1.92 2.04; O 2.01 -2.17 -1.43; O 1.43 0.34 -3.08; O -2.27 2.49 0.61", "imaginary_wavenumber_cm⁻¹": 138}, "end": {"metals_about_the_emptied_site": "InGa2Zn"}, "end_over_the_start_eV": {"r²SCAN": 0.11, "HSE06": 0.27, "DD-PBE0": 0.32, "HISS": 0.5, "HSE06, relaxed": 0.31}, "barrier_eV": {"r²SCAN": 0.62, "HSE06": 0.78, "DD-PBE0": 0.84, "HISS": 1.13, "HSE06, relaxed": 0.83}, "barrier's_range_across_methods": {"eV": 0.51, "percent_of_their_mean": 61}, "zero-point_change_eV": -0.14, "other_saddles_that_slow_it": [{"over_r²SCAN's_highest_eV": {"r²SCAN": -0.02, "HSE06": -0.16, "DD-PBE0": -0.19, "HISS": -0.26}, "imaginary_wavenumber_cm⁻¹": 86, "zero-point_change_eV": -0.11, "prefactor_THz": {"100 °C": 570.0, "250 °C": 380.0, "400 °C": 320.0}}], "rates": {"100 °C": {"prefactor_THz": 2700.0, "log10_of_the_rate_per_second": {"r²SCAN": 6.6, "HSE06": 4.8, "DD-PBE0": 4.0, "HISS": 0.2, "HSE06, relaxed": 4.2}, "range_in_decades": 6.3}, "250 °C": {"prefactor_THz": 1500.0, "log10_of_the_rate_per_second": {"r²SCAN": 8.7, "HSE06": 7.6, "DD-PBE0": 7.0, "HISS": 4.3, "HSE06, relaxed": 7.1}, "range_in_decades": 4.4}, "400 °C": {"prefactor_THz": 1100.0, "log10_of_the_rate_per_second": {"r²SCAN": 9.9, "HSE06": 9.1, "DD-PBE0": 8.7, "HISS": 6.6, "HSE06, relaxed": 8.8}, "range_in_decades": 3.3}}, "notes": ["Its prefactor is unusually large, as the modes are much softer at the saddle. The harmonic rate may be too high.", "Its rates count the other saddle given too, while the barrier and the prefactor beside them are those of r²SCAN's highest alone. A height over it is from single points at both saddles, as the search left them, with spin tested only at a narrow gap. Relaxed HSE06 takes HSE06's."]}, {"hop": "the vacancy moves", "saddles_on_the_way": 1, "film's_change": {"furthest_move": "O by 2.28 Å", "move_over_0.5_Å": "23 O, 4 In, 3 Ga and 5 Zn", "bonds_broken": "7 In–O, 4 Ga–O and 7 Zn–O", "bonds_made": "5 In–O, 4 Ga–O and 10 Zn–O"}, "saddle": {"its_unstable_mode_moves_most": "O", "moving_O's_metals": "Ga at 1.83 Å (4 O), Zn at 1.90 Å (4 O), Ga at 1.96 Å (5 O)", "atoms_within_3.5_Å_of_the_moving_O_xyz": "O 0.00 0.00 0.00; Ga 1.18 1.36 -0.35; Zn 0.85 -1.69 -0.25; Ga -1.69 0.96 0.21; O -0.29 2.52 -0.18; O -1.62 0.64 2.07; O 1.97 0.76 -1.90; O -0.39 -2.72 0.77; In -0.32 -1.60 2.56; O -3.08 -0.38 -0.07; O 1.25 -2.33 -2.01; O 2.20 2.46 0.70; O 2.60 -2.24 0.60", "imaginary_wavenumber_cm⁻¹": 52}, "end": {"metals_about_the_emptied_site": "InGa2Zn"}, "end_over_the_start_eV": {"r²SCAN": -0.47, "HSE06": -0.43, "DD-PBE0": -0.42, "HISS": -0.31, "HSE06, relaxed": -0.4}, "barrier_eV": {"r²SCAN": 0.72, "HSE06": 0.7, "DD-PBE0": 0.72, "HISS": 0.84, "HSE06, relaxed": 0.73}, "barrier's_range_across_methods": {"eV": 0.14, "percent_of_their_mean": 19}, "zero-point_change_eV": -0.05, "rates": {"100 °C": {"prefactor_THz": 37.0, "log10_of_the_rate_per_second": {"r²SCAN": 3.9, "HSE06": 4.1, "DD-PBE0": 3.8, "HISS": 2.2, "HSE06, relaxed": 3.7}, "range_in_decades": 1.9}, "250 °C": {"prefactor_THz": 31.0, "log10_of_the_rate_per_second": {"r²SCAN": 6.6, "HSE06": 6.8, "DD-PBE0": 6.6, "HISS": 5.4, "HSE06, relaxed": 6.4}, "range_in_decades": 1.4}, "400 °C": {"prefactor_THz": 29.0, "log10_of_the_rate_per_second": {"r²SCAN": 8.1, "HSE06": 8.2, "DD-PBE0": 8.1, "HISS": 7.2, "HSE06, relaxed": 8.0}, "range_in_decades": 1.1}}}]}, {"charge": "0", "start": {"vacant_O_site_in_the_perfect_film": {"its_metals_(and_how_many_O_each_has)": "Ga at 1.90 Å (5 O), Zn at 1.92 Å (4 O), Zn at 2.01 Å (4 O), In at 2.30 Å (6 O)", "Bader_charge_e": -1.31, "electron's_potential_energy_over_the_mean_at_O_eV": -0.24}, "trapped_electrons": {"of_the_highest_filled_level": "Zn with 3 O has 18% (and gains 0.54 e), In with 5 O has 11% (and gains 0.37 e), Zn with 4 O has 10% (and gains 0.22 e)", "closest_of_those_metals": "Zn–Zn at 2.51 Å, against 3.14 in the perfect film"}}, "search": "15 relaxations at neighbouring places, 20 NEBs and 18 saddles", "ionising": "It can give electrons to the conduction band. In r²SCAN the lowest such way found has its top 0.29 eV over the start. That is only an upper bound, and has no rate, since the band lies well over its true edge at this k-point.", "hops": "None with a converged saddle and its electrons trapped all the way was found within about 3.5 eV, which doesn't show that there is none."}], "note_on_the_runs": "A run of rough relaxations has up to four, with the time of all and the steps of the longest.", "run_times": ["rough r²SCAN relaxations of a search, in our DFT code, 8 runs (167 atoms): 253 to 485 s each on 8 vCPUs (AMD EPYC).", "rough r²SCAN bands, with their saddles and descents, in our DFT code, 55 runs (167 atoms): 149 to 1,880 s each on 8 vCPUs (AMD EPYC).", "r²SCAN saddle search and single point, in our DFT code, 4 runs (167 atoms): 227 to 320 s each on 8 vCPUs (AMD EPYC).", "single points in HSE06, DD-PBE0, HISS, with the search for lower states, in our DFT code, 6 runs (167 atoms): 38 to 57 s each on one H200.", "HSE06 saddle search and single point, in our DFT code, 3 runs (167 atoms): 30 to 32 s each on one H200.", "r²SCAN relaxation and single point, in our DFT code, 3 runs (167 atoms): 165 to 220 s each on 8 vCPUs (AMD EPYC).", "HSE06 relaxation and single point, in our DFT code, 3 runs (167 atoms): 21 to 24 s each on one H200.", "the whole cell's rough r²SCAN force constants, by finite differences, in our DFT code, 4 runs (167 atoms): 172 to 208 s each on one H200.", "single point with r²SCAN, then the RPA, in our DFT code, 2 runs (167 atoms): 84 s each on one H200.", "the whole cell's rough r²SCAN force constants, by finite differences, in our DFT code (167 atoms): 180 s on one H100.", "single points in r²SCAN, HSE06, DD-PBE0, HISS, with the search for lower states, in our DFT code, 2 runs (167 atoms): 46 to 62 s each on one H100."]}